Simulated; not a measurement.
{"formula": "LuInI6", "space_group": "C2", "property": "band gap", "method": {"name": "HSE06, without phonons or spin–orbit coupling, but for the values that name the coupling", "program": "dft", "known_error": "In our tests on 31 oxides and halides of Zn, Cd, Ga, In, Ge, Sn or Sb, HSE06's gap was nearly always narrower than the measured one, by 0.55 eV on average."}, "notes": ["HSE06's band edges were sought on its k-mesh, at points where the ground state's bands lie at or near their edges, and where its own levels pointed to a narrower gap. So a place that symmetry doesn't fix is usually taken from those bands, and is only rough.", "The change that spin–orbit coupling makes to the gap is from HSE06 made self-consistent with it.", "Coordinates of k are in the reciprocal axes of the conventional cell."], "values": {"band_gap_eV": 2.4, "gap_type": "indirect", "valence_top_at": "zone-boundary point k = (0, 1, 0)", "conduction_bottom_at": "near k = (0.65, 0.02, −0.55)", "least_direct_gap_eV": 2.55, "least_direct_gap_at": "Γ", "band_gap_with_spin_orbit_eV": 2.08, "least_direct_gap_with_spin_orbit_eV": 2.21}, "structure": {"cell": {"a": 7.319, "b": 12.677, "c": 7.326, "beta": 109.08}, "sites": [["Lu", "2a", 0, 0, 0], ["In", "2a", 0, 0.333, 0], ["I", "4c", 0.2364, 0.1682, 0.2499], ["I", "4c", 0.245, 0.3368, 0.7545], ["I", "4c", 0.2495, 0.4938, 0.2471]], "relaxed_in": "r²SCAN+rVV10", "starting_structure": "a guess, made by putting other elements into another crystal's structure, and relaxing or resizing it with learned potentials"}, "ground_state": {"method": "r²SCAN+rVV10", "program": "dft", "energy_above_hull_meV_per_atom": 12, "band_gap_eV": 1.85, "band_gap_with_spin_orbit_eV": 1.59, "magnetic_order": "none"}, "run_times": {"this_property": ["HSE06 single point with band energies, 2 runs (8 atoms): 29 s (30 k-points, bands at 7 k-points) and 33 s (18 k-points, bands at 4 k-points) on 16 vCPUs (Intel Xeon).", "HSE06+SOC single point with band energies (8 atoms, 18 k-points, bands at 4 k-points): 3.3 min on 32 vCPUs (Intel Xeon).", "Together these used 2.0 vCPU-hours."]}}